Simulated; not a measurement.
{"material": "R-3m SnSb₂Te₄(0001) on P6₃mc CdSe(0001)A", "family": "junctions of semiconductors and insulators", "design": {"substrate": "CdSe", "film": "SnSb2Te4", "fit": 1}, "method": "One abrupt interface between two stoichiometric slabs in vacuum, at 0 K, with the film strained to the substrate. Indices are on the axes of each space group's standard setting. Each crystal was relaxed beforehand in r²SCAN+rVV10 in VASP. The learned potential PET-MAD ranked its faces and endings, and with D3 chose the arrangement, and but for magnetic metals and some other magnets set the film's thinning and inner displacements and each slab's far face, which DFT holds as they are. r²SCAN+rVV10 in our DFT code (PAW, 480 eV, dipole correction) relaxed up to 6 Å on each side of the interface, and the same atoms of each slab alone, for up to three pairs of endings. The values are those of the pair with the highest work of separation less the cost of its two cuts, which is the potential's less what the bare slabs gain in DFT. Band edges are those of the unstrained bulk crystals in HSE06, plus any spin–orbit shift from r²SCAN in VASP, lined up by the atoms' potentials in each slab's middle, and followed to the interface along any field there.", "check_against_measurements": {"summary": "The valence offsets were compared with published measurements on 103 pairs, whatever face was measured, and the conduction offsets on 40, many of them derived from measured gaps. They were 0.91 and 0.93 eV off (root mean square). Half of the valence offsets were within 0.38 eV, but 19 missed by over 1 eV, and the worst by 3.9 eV. Sorted afterwards, those with a face that is said to be made neutral by a partly filled plane, or with a warning of a field, did no better than predicting no change, and those with a gap of over 6 eV were about 1.2 eV off. The work and the dipole are unchecked. About a fifth of the library was added after this comparison: most of its magnets, ordered alloys and semimetals, every crystal of over 24 atoms, and those with Pr, Nd or a noble gas.", "properties": {"valence offset": {"bar": "missed, with a mean error in a change of 0.92 eV, against a bar of 0.35 and 1.76 for predicting no change", "least_change_taken_as_resolved": "0.95 eV"}, "conduction offset": {"bar": "missed, with a mean error in a change of 0.70 eV, against a bar of 0.35 and 1.42 for predicting no change", "least_change_taken_as_resolved": "0.95 eV"}}}, "known_limit": "Our DFT code often warns that a k-mesh, which is shifted off Γ, lacks the crystal's symmetry. For 107 bulk crystals with that warning, the HSE06 gaps were within 0.1 eV of VASP's. Its effect on the slabs is untested.", "warnings": ["Spin–orbit coupling may close or invert SnSb₂Te₄'s gap, which these edges don't allow for, so they may be out by a few tenths of an eV.", "Nothing tests how far the two crystals would react in time, or whether this interface could be grown. Other faces, endings or oxygen contents can give very different values."], "caution": "Some of these results are doubtful; see the notes after them.", "substrate": {"formula": "CdSe", "space_group": "P6_3mc", "lattice_lengths_A": [4.328, 4.328, 7.049], "face": "(0001)A", "cells_in_the_ending": 4, "outer_planes_before_relaxing": "Cd₃, Se₄ at 0.9 Å", "on_the_relaxed_bare_face": "each element's outermost atom lies at a depth of 0.0 Å for Se and 0.0 Å for Cd", "hse06_gap_eV": 1.46, "r2scan_rvv10_gap_without_spin_orbit_coupling_eV": 1.08, "spin_orbit_coupling_included": true, "bare_ionisation_energy_eV": 5.75, "bare_electron_affinity_eV": 4.29}, "film": {"formula": "SnSb2Te4", "space_group": "R-3m", "lattice_lengths_A": [4.333, 4.333, 42.31], "face": "(0001)", "cells_in_the_ending": 1, "outer_planes_before_relaxing": "Te, Sb at 1.7 Å", "on_the_relaxed_bare_face": "each element's outermost atom lies at a depth of 0.0 Å for Te, 1.7 Å for Sb and 5.5 Å for Sn", "note": "The lattice lengths are the unstrained crystal's, and the bare levels the strained film's.", "hse06_gap_eV": 0.22, "r2scan_rvv10_gap_without_spin_orbit_coupling_eV": 0.43, "spin_orbit_coupling_included": true, "bare_ionisation_energy_eV": 4.79, "bare_electron_affinity_eV": 4.57}, "fit": "4 cells of SnSb₂Te₄(0001) on 4 of CdSe(0001)A, with [11-20] along [11-20], in 64.9 Å² and 112 atoms; the film is strained by −0.1% and −0.1% in the plane and +0.1% along its normal", "values": {"valence_offset_eV": 0.47, "conduction_offset_eV": -0.77, "work_of_separation_J_per_m2": 0.35, "shortest_distance_across_A": 3.19, "interface_dipole_eV": -0.49, "alignment": "straddling (type I), with the lower conduction edge in SnSb₂Te₄ and the higher valence edge in SnSb₂Te₄"}, "standard_errors": {}, "definitions": {"valence_offset_eV": "The film's valence edge less the substrate's.", "conduction_offset_eV": "The film's conduction edge less the substrate's.", "work_of_separation_J_per_m2": "The energy to part the interface into two relaxed slabs, with the film still strained.", "shortest_distance_across_A": "The shortest distance between an atom of the substrate and one of the film.", "interface_dipole_eV": "How far joining raises the film's levels against the substrate's, from where a common vacuum level puts them."}, "search": ["the learned potential PET-MAD, with D3's dispersion, relaxed 32 placings of 2 pairs of endings, and has a work of separation of 0.37 J/m² for this one", "CdSe(0001)A is made neutral by a partly filled outer plane, and ends, before relaxing and in 4 cells of its face, in Cd₃, Se₄ at 0.9 Å", "SnSb₂Te₄ ends, before relaxing and in one cell of its face, in Te, Sb at 1.7 Å"], "other_endings": ["in the same DFT with CdSe ending in Se, Cd₄ at 2.7 Å, which ranks 0.35 J/m² behind: valence offset +1.37 eV, conduction offset +0.13 eV, dipole −0.04 eV and work of separation 0.29 J/m², with a bare ionisation energy of 6.20 eV for CdSe and Sb–Se nearest across (its joined cell's furthest atom, of Te, moved 1.60 Å; less sure, for a field in a slab, charge in r²SCAN's own bands, a rearranged joined cell and a rearranged bare slab)"], "bonding": "shortest distance across 3.19 Å (Te–Cd, the film's atom first); contacts within 1.17 times their covalent radii and 0.7 Å of both atoms' shortest: Te–Cd 4.6 per nm² at 3.19 Å", "structure": {"cell_A": [[8.657, 0.0, 0.0], [-4.328, 7.497, 0.0], [0.0, 0.0, 64.0]], "symbols": "Cd Se Se Se Se Cd Cd Cd Cd Se Se Se Se Cd Cd Cd Cd Se Se Se Se Cd Cd Cd Cd Se Se Se Se Cd Cd Cd Cd Se Se Se Se Cd Cd Cd Cd Se Se Se Se Cd Cd Cd Cd Se Se Se Se Cd Cd Cd Te Sb Te Sn Te Sb Te Te Sb Te Sn Te Sb Te Te Sb Te Sn Te Sb Te Te Sb Te Sn Te Sb Te Te Sb Te Sn Te Sb Te Te Sb Te Sn Te Sb Te Te Sb Te Sn Te Sb Te Te Sb Te Sn Te Sb Te", "substrate_atoms": 56, "positions_from_the_learned_potential_A": [[6.49, 3.73, 6.67], [6.5, 1.34, 7.7], [4.42, 4.94, 7.71], [2.17, 1.25, 7.47], [-0.09, 4.95, 7.69], [2.17, 6.24, 8.37], [4.15, 2.38, 8.67], [-2.16, 6.46, 8.67], [0.19, 2.4, 8.67], [2.16, 6.25, 11.08], [4.32, 2.49, 11.29], [-2.16, 6.26, 11.29], [0.01, 2.49, 11.29], [6.49, 1.25, 12.09], [4.33, 5.0, 12.09], [2.16, 1.25, 12.09], [0.0, 5.0, 12.09], [6.49, 1.25, 14.75], [4.33, 5.0, 14.75], [2.16, 1.25, 14.75], [0.0, 5.0, 14.75], [2.16, 6.25, 15.62], [4.33, 2.5, 15.62], [-2.16, 6.25, 15.62], [0.0, 2.5, 15.62], [2.16, 6.25, 18.27], [4.33, 2.5, 18.27], [-2.16, 6.25, 18.27], [0.0, 2.5, 18.27], [6.49, 1.25, 19.14], [4.33, 5.0, 19.14], [2.16, 1.25, 19.14], [0.0, 5.0, 19.14], [6.49, 1.25, 21.8], [4.33, 5.0, 21.8], [2.16, 1.25, 21.8], [0.0, 5.0, 21.8], [2.16, 6.25, 22.67], [4.33, 2.5, 22.67], [-2.16, 6.25, 22.67], [0.0, 2.5, 22.67], [2.16, 6.25, 25.27], [4.35, 2.51, 25.33], [-2.17, 6.23, 25.33], [-0.02, 2.51, 25.33], [6.49, 1.21, 26.23], [4.29, 5.02, 26.22], [2.17, 1.25, 26.14], [0.04, 5.02, 26.22], [6.5, 0.99, 28.86], [4.1, 5.15, 28.85], [2.17, 1.27, 28.81], [0.23, 5.14, 28.85], [4.49, 2.6, 29.03], [-2.16, 6.09, 29.03], [-0.15, 2.6, 29.02], [4.35, 0.02, 57.33], [4.36, 2.52, 55.66], [6.51, 1.27, 53.68], [4.35, 0.02, 51.8], [4.35, 2.52, 49.92], [6.52, 1.27, 47.94], [4.35, 0.02, 46.28], [4.35, 2.52, 43.2], [6.52, 1.27, 41.54], [4.35, 0.02, 39.56], [4.35, 2.52, 37.68], [6.51, 1.26, 35.81], [0.07, 7.49, 33.81], [2.19, 6.27, 32.07], [0.02, 0.02, 57.33], [0.03, 2.52, 55.66], [2.19, 1.27, 53.68], [0.02, 0.02, 51.8], [0.02, 2.52, 49.92], [2.19, 1.27, 47.94], [0.02, 0.02, 46.28], [0.02, 2.52, 43.2], [2.19, 1.27, 41.54], [0.02, 0.02, 39.56], [0.02, 2.52, 37.68], [2.18, 1.26, 35.81], [4.31, 7.49, 33.81], [-2.14, 6.26, 32.19], [2.19, 3.77, 57.33], [2.19, 6.27, 55.66], [4.35, 5.02, 53.68], [2.19, 3.76, 51.8], [2.19, 6.26, 49.92], [4.35, 5.01, 47.94], [2.19, 3.76, 46.28], [2.19, 6.26, 43.2], [4.35, 5.01, 41.54], [2.19, 3.76, 39.56], [2.19, 6.26, 37.68], [4.35, 5.02, 35.81], [2.19, 3.82, 33.81], [4.36, 2.52, 32.19], [-2.14, 3.77, 57.33], [-2.14, 6.27, 55.66], [0.02, 5.02, 53.68], [-2.14, 3.76, 51.8], [-2.14, 6.26, 49.92], [0.02, 5.01, 47.94], [-2.14, 3.76, 46.28], [-2.14, 6.26, 43.2], [0.02, 5.01, 41.54], [-2.14, 3.76, 39.56], [-2.14, 6.26, 37.68], [0.02, 5.02, 35.81], [-2.14, 3.77, 33.84], [0.02, 2.52, 32.19]], "relaxed_positions_A": [[6.49, 3.73, 6.67], [6.5, 1.34, 7.7], [4.42, 4.94, 7.71], [2.17, 1.25, 7.47], [-0.09, 4.95, 7.69], [2.17, 6.24, 8.37], [4.15, 2.38, 8.67], [-2.16, 6.46, 8.67], [0.19, 2.4, 8.67], [2.16, 6.25, 11.08], [4.32, 2.49, 11.29], [-2.16, 6.26, 11.29], [0.01, 2.49, 11.29], [6.49, 1.25, 12.09], [4.33, 5.0, 12.09], [2.16, 1.25, 12.09], [0.0, 5.0, 12.09], [6.49, 1.25, 14.75], [4.33, 5.0, 14.75], [2.16, 1.25, 14.75], [0.0, 5.0, 14.75], [2.16, 6.25, 15.62], [4.33, 2.5, 15.62], [-2.16, 6.25, 15.62], [0.0, 2.5, 15.62], [2.16, 6.25, 18.27], [4.33, 2.5, 18.27], [-2.16, 6.25, 18.27], [0.0, 2.5, 18.27], [6.49, 1.25, 19.14], [4.33, 5.0, 19.14], [2.16, 1.25, 19.14], [0.0, 5.0, 19.14], [6.49, 1.25, 21.8], [4.33, 5.0, 21.8], [2.16, 1.25, 21.8], [0.0, 5.0, 21.8], [2.16, 6.25, 22.67], [4.33, 2.5, 22.67], [-2.16, 6.25, 22.67], [0.0, 2.5, 22.67], [2.16, 6.25, 25.27], [4.35, 2.52, 25.33], [-2.16, 6.23, 25.33], [-0.02, 2.51, 25.33], [6.49, 1.21, 26.23], [4.28, 5.03, 26.23], [2.17, 1.26, 26.14], [0.04, 5.02, 26.23], [6.51, 0.99, 28.87], [4.1, 5.14, 28.87], [2.18, 1.25, 28.82], [0.24, 5.13, 28.87], [4.5, 2.6, 29.0], [-2.15, 6.07, 29.0], [-0.14, 2.59, 29.0], [4.34, 0.03, 57.34], [4.34, 2.53, 55.67], [6.5, 1.27, 53.69], [4.34, 0.02, 51.81], [4.34, 2.52, 49.93], [6.5, 1.27, 47.95], [4.34, 0.02, 46.29], [4.34, 2.52, 43.21], [6.5, 1.27, 41.55], [4.34, 0.02, 39.57], [4.34, 2.52, 37.69], [6.52, 1.26, 35.79], [0.03, 7.51, 33.82], [2.19, 6.26, 32.09], [0.01, 0.03, 57.34], [0.02, 2.53, 55.67], [2.17, 1.27, 53.69], [0.01, 0.02, 51.81], [0.01, 2.52, 49.93], [2.18, 1.27, 47.95], [0.01, 0.02, 46.29], [0.01, 2.52, 43.21], [2.18, 1.27, 41.55], [0.01, 0.02, 39.57], [0.01, 2.52, 37.69], [2.19, 1.26, 35.81], [4.28, 7.51, 33.82], [-2.13, 6.26, 32.18], [2.18, 3.77, 57.34], [2.18, 6.28, 55.67], [4.34, 5.02, 53.69], [2.18, 3.77, 51.81], [2.18, 6.27, 49.93], [4.34, 5.02, 47.95], [2.18, 3.77, 46.29], [2.18, 6.27, 43.21], [4.34, 5.02, 41.55], [2.18, 3.77, 39.57], [2.18, 6.27, 37.69], [4.35, 5.01, 35.79], [2.16, 3.83, 33.82], [4.36, 2.51, 32.18], [-2.15, 3.77, 57.34], [-2.15, 6.28, 55.67], [0.01, 5.02, 53.69], [-2.15, 3.77, 51.81], [-2.15, 6.27, 49.93], [0.01, 5.02, 47.95], [-2.15, 3.77, 46.29], [-2.15, 6.27, 43.21], [0.01, 5.02, 41.55], [-2.15, 3.77, 39.57], [-2.15, 6.27, 37.69], [0.03, 5.01, 35.79], [-2.17, 3.78, 33.84], [0.03, 2.51, 32.18]], "largest_force_eV_per_A": 0.033}, "notes_on_the_results": {"warnings": ["The slab of CdSe carries a field, by which its levels are put 0.18 eV higher at the interface than in its middle. The values are less sure for that.", "CdSe's bare levels, and so the dipole, are those of its partly filled plane, and may be far from a real surface's. So may the line-up, where the crystals hardly bond."]}, "run_times": ["structure search with the learned potential PET-MAD and D3 (112 atoms): 171 s on 16 vCPUs (AMD EPYC).", "r²SCAN+rVV10 potentials and edges of a bulk crystal in our DFT code, 2 runs (4 to 7 atoms): 6 s each on 16 vCPUs (AMD EPYC).", "HSE06 band edges of a bulk crystal in our DFT code, 2 runs (4 to 7 atoms): 11 to 26 s each on 16 vCPUs (AMD EPYC, Intel Xeon).", "r²SCAN+rVV10 relaxation of a slab in our DFT code, 5 runs (56 to 112 atoms): 24 to 669 s each on 16 vCPUs (AMD EPYC).", "r²SCAN+rVV10 single point of a slab in our DFT code, 5 runs (56 to 112 atoms): 95 to 315 s each on 16 vCPUs (AMD EPYC, Intel Xeon)."]}